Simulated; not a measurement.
{"material": "P4₂/mnm MgF₂(110) on F-43m BeSe(110)", "family": "junctions of semiconductors and insulators", "design": {"substrate": "BeSe", "film": "MgF2", "fit": 1}, "method": "One abrupt interface between two stoichiometric slabs in vacuum, at 0 K, with the film strained to the substrate. Indices are on the axes of each space group's standard setting. Each crystal was relaxed beforehand in r²SCAN+rVV10 in VASP. The learned potential PET-MAD ranked its faces and endings, and with D3 chose the arrangement, and but for magnetic metals and some other magnets set the film's thinning and inner displacements and each slab's far face, which DFT holds as they are. r²SCAN+rVV10 in our DFT code (PAW, 480 eV, dipole correction) relaxed up to 6 Å on each side of the interface, and the same atoms of each slab alone, for up to three pairs of endings. The values are those of the pair with the highest work of separation less the cost of its two cuts, which is the potential's less what the bare slabs gain in DFT. Band edges are those of the unstrained bulk crystals in HSE06, plus any spin–orbit shift from r²SCAN in VASP, lined up by the atoms' potentials in each slab's middle, and followed to the interface along any field there.", "check_against_measurements": {"summary": "The valence offsets were compared with published measurements on 103 pairs, whatever face was measured, and the conduction offsets on 40, many of them derived from measured gaps. They were 0.91 and 0.93 eV off (root mean square). Half of the valence offsets were within 0.38 eV, but 19 missed by over 1 eV, and the worst by 3.9 eV. Sorted afterwards, those with a face that is said to be made neutral by a partly filled plane, or with a warning of a field, did no better than predicting no change, and those with a gap of over 6 eV were about 1.2 eV off. The work and the dipole are unchecked. About a fifth of the library was added after this comparison: most of its magnets, ordered alloys and semimetals, every crystal of over 24 atoms, and those with Pr, Nd or a noble gas.", "properties": {"valence offset": {"bar": "missed, with a mean error in a change of 0.92 eV, against a bar of 0.35 and 1.76 for predicting no change", "least_change_taken_as_resolved": "0.95 eV"}, "conduction offset": {"bar": "missed, with a mean error in a change of 0.70 eV, against a bar of 0.35 and 1.42 for predicting no change", "least_change_taken_as_resolved": "0.95 eV"}}}, "known_limit": "Our DFT code often warns that a k-mesh, which is shifted off Γ, lacks the crystal's symmetry. For 107 bulk crystals with that warning, the HSE06 gaps were within 0.1 eV of VASP's. Its effect on the slabs is untested.", "warnings": ["Nothing tests how far the two crystals would react in time, or whether this interface could be grown. Other faces, endings or oxygen contents can give very different values."], "caution": "Some of these results are doubtful; see the notes after them.", "substrate": {"formula": "BeSe", "space_group": "F-43m", "lattice_lengths_A": [5.156, 5.156, 5.156], "face": "(110)", "cells_in_the_ending": 1, "outer_planes_before_relaxing": "BeSe, BeSe at 1.8 Å", "on_the_relaxed_bare_face": "each element's outermost atom lies at a depth of 0.0 Å for Se and 0.5 Å for Be", "hse06_gap_eV": 3.34, "r2scan_rvv10_gap_without_spin_orbit_coupling_eV": 3.06, "spin_orbit_coupling_included": true, "bare_ionisation_energy_eV": 6.39, "bare_electron_affinity_eV": 3.05}, "film": {"formula": "MgF2", "space_group": "P4_2/mnm", "lattice_lengths_A": [4.586, 4.586, 3.027], "face": "(110)", "cells_in_the_ending": 1, "outer_planes_before_relaxing": "F, Mg₂F₂ at 1.3 Å, F at 2.6 Å", "on_the_relaxed_bare_face": "each element's outermost atom lies at a depth of 0.0 Å for F and 1.1 Å for Mg", "note": "The lattice lengths are the unstrained crystal's, and the bare levels the strained film's.", "hse06_gap_eV": 9.63, "r2scan_rvv10_gap_without_spin_orbit_coupling_eV": 8.14, "spin_orbit_coupling_included": false, "bare_ionisation_energy_eV": 11.57, "bare_electron_affinity_eV": 1.93}, "fit": "3 cells of MgF₂(110) on 3 of BeSe(110), with [1-10] along [1-1-2], in 56.4 Å² and 168 atoms; the film is strained by −1.7% and −2.6% in the plane and +0.8% along its normal", "values": {"valence_offset_eV": -5.58, "conduction_offset_eV": 0.71, "work_of_separation_J_per_m2": 0.89, "shortest_distance_across_A": 1.5, "interface_dipole_eV": -0.41, "alignment": "straddling (type I), with the lower conduction edge in BeSe and the higher valence edge in BeSe"}, "standard_errors": {}, "definitions": {"valence_offset_eV": "The film's valence edge less the substrate's.", "conduction_offset_eV": "The film's conduction edge less the substrate's.", "work_of_separation_J_per_m2": "The energy to part the interface into two relaxed slabs, with the film still strained.", "shortest_distance_across_A": "The shortest distance between an atom of the substrate and one of the film.", "interface_dipole_eV": "How far joining raises the film's levels against the substrate's, from where a common vacuum level puts them."}, "search": ["the learned potential PET-MAD, with D3's dispersion, relaxed 32 placings, and has a work of separation of 0.91 J/m² for this one", "BeSe ends, before relaxing and in one cell of its face, in BeSe, BeSe at 1.8 Å", "MgF₂ ends, before relaxing and in one cell of its face, in F, Mg₂F₂ at 1.3 Å, F at 2.6 Å"], "other_endings": [], "bonding": "shortest distance across 1.50 Å (F–Be, the film's atom first); contacts within 1.17 times their covalent radii and 0.7 Å of both atoms' shortest: F–Be 5.3 per nm² at 1.50–1.68 Å, Mg–Se 7.1 per nm² at 2.75–2.90 Å", "structure": {"cell_A": [[3.645, 5.156, 0.0], [-7.291, 5.156, 0.0], [0.0, 0.0, 50.4]], "symbols": "Be Se Be Se Be Se Be Se Be Se Be Se Be Se Be Se Be Se Be Se Be Se Be Se Be Se Be Se Be Se Be Se Be Se Be Se Be Se Be Se Be Se Be Se Be Se Be Se Be Se Be Se Be Se Be Se Be Se Be Se F Mg Mg F F F F Mg Mg F F F F Mg Mg F F F F Mg Mg F F F F Mg Mg F F F F Mg Mg F F F F Mg Mg F F F F Mg Mg F F F F Mg Mg F F F F Mg Mg F F F F Mg Mg F F F F Mg Mg F F F F Mg Mg F F F F Mg Mg F F F F Mg Mg F F F F Mg Mg F F F F Mg Mg F F F F Mg Mg F F F", "substrate_atoms": 60, "positions_from_the_learned_potential_A": [[-1.82, 7.36, 7.26], [-3.64, 6.36, 6.72], [-3.64, 5.17, 8.59], [-5.47, 3.87, 8.66], [-1.82, 7.73, 10.49], [-3.64, 6.44, 10.46], [-3.65, 5.16, 12.29], [-5.47, 3.87, 12.29], [-1.82, 7.73, 14.11], [-3.65, 6.44, 14.11], [-3.65, 5.16, 15.93], [-5.47, 3.87, 15.93], [-1.82, 7.73, 17.75], [-3.65, 6.44, 17.75], [-3.64, 5.18, 19.56], [-5.44, 3.87, 19.57], [-1.75, 7.77, 21.45], [-3.6, 6.54, 21.36], [-3.57, 4.93, 22.76], [-5.41, 3.99, 23.21], [-5.47, 7.36, 7.26], [0.0, 1.21, 6.72], [0.0, 0.01, 8.59], [1.82, 3.87, 8.66], [-5.47, 7.73, 10.49], [0.0, 1.28, 10.46], [-7.29, 5.16, 12.29], [1.82, 3.87, 12.29], [1.82, 2.58, 14.11], [0.0, 1.29, 14.11], [0.0, 0.0, 15.93], [1.82, 3.87, 15.93], [-5.47, 7.73, 17.75], [0.0, 1.29, 17.75], [-3.63, 10.29, 19.53], [1.83, 3.86, 19.6], [1.8, 2.59, 21.48], [-0.0, 1.3, 21.27], [0.01, 0.06, 23.08], [1.87, 3.81, 23.4], [-1.82, 2.21, 7.26], [0.0, 6.36, 6.72], [0.0, 5.17, 8.59], [-1.82, 3.87, 8.66], [-1.82, 2.57, 10.49], [0.0, 6.44, 10.46], [0.0, 5.16, 12.29], [-1.82, 3.87, 12.29], [-1.82, 2.58, 14.11], [0.0, 6.44, 14.11], [0.0, 5.16, 15.93], [-1.82, 3.87, 15.93], [-1.82, 2.58, 17.75], [0.0, 6.44, 17.75], [-0.01, 5.13, 19.58], [-1.85, 3.85, 19.56], [-1.86, 2.49, 21.34], [-0.03, 6.36, 21.44], [-0.1, 4.94, 23.21], [-1.9, 3.65, 23.19], [-2.32, 2.77, 43.68], [-0.5, 5.34, 42.22], [-3.54, 3.62, 42.51], [-2.41, 5.22, 42.44], [-1.02, 7.18, 42.47], [-2.33, 2.76, 41.09], [-0.5, 5.35, 40.32], [-2.32, 2.77, 39.11], [-1.71, 6.2, 39.01], [-0.62, 7.76, 39.06], [-2.81, 4.65, 39.07], [-0.5, 5.34, 37.75], [-2.32, 2.77, 37.08], [-0.5, 5.34, 35.78], [-3.54, 3.63, 35.78], [-2.44, 5.19, 35.78], [-0.99, 7.22, 35.78], [-2.32, 2.77, 34.48], [-0.5, 5.34, 33.81], [-2.32, 2.77, 32.51], [-1.72, 6.2, 32.51], [-0.61, 7.76, 32.51], [-2.82, 4.64, 32.51], [-0.5, 5.34, 31.21], [-2.32, 2.77, 30.54], [-0.51, 5.35, 29.25], [-3.54, 3.63, 29.24], [-2.44, 5.18, 29.23], [-0.99, 7.22, 29.23], [-2.32, 2.77, 27.94], [-0.54, 5.35, 27.24], [-2.3, 2.79, 25.96], [-1.75, 6.21, 25.94], [-0.59, 7.74, 25.96], [-2.84, 4.63, 26.02], [-0.31, 5.58, 24.63], [-4.75, 4.49, 43.68], [-2.93, 7.06, 42.22], [-5.97, 5.34, 42.51], [-4.84, 6.94, 42.44], [-3.45, 8.9, 42.47], [-4.76, 4.48, 41.09], [-2.93, 7.07, 40.32], [-4.75, 4.48, 39.11], [-4.14, 7.92, 39.01], [-3.05, 9.48, 39.06], [-5.24, 6.37, 39.07], [-2.93, 7.06, 37.75], [-4.75, 4.48, 37.08], [-2.93, 7.06, 35.78], [-5.97, 5.34, 35.78], [-4.87, 6.9, 35.78], [-3.42, 8.94, 35.78], [-4.75, 4.48, 34.48], [-2.93, 7.06, 33.81], [-4.75, 4.48, 32.51], [-4.15, 7.92, 32.51], [-3.04, 9.48, 32.51], [-5.25, 6.36, 32.51], [-2.93, 7.06, 31.21], [-4.75, 4.48, 30.54], [-2.93, 7.07, 29.24], [-5.96, 5.34, 29.26], [-4.87, 6.9, 29.22], [-3.43, 8.94, 29.22], [-4.77, 4.47, 27.94], [-2.92, 7.07, 27.26], [-4.8, 4.43, 25.98], [-4.11, 7.83, 25.86], [-3.11, 9.45, 26.02], [-5.27, 6.31, 25.95], [-3.03, 6.8, 24.66], [0.11, 1.06, 43.68], [1.93, 3.62, 42.22], [-1.11, 1.91, 42.51], [0.02, 3.5, 42.44], [1.41, 5.46, 42.47], [0.1, 1.04, 41.09], [1.93, 3.63, 40.32], [0.11, 1.05, 39.11], [0.72, 4.49, 39.01], [1.81, 6.04, 39.06], [-0.38, 2.93, 39.07], [1.93, 3.63, 37.75], [0.11, 1.05, 37.08], [1.93, 3.63, 35.78], [-1.11, 1.91, 35.78], [-0.01, 3.47, 35.78], [1.44, 5.5, 35.78], [0.11, 1.05, 34.48], [1.93, 3.62, 33.81], [0.11, 1.05, 32.51], [0.72, 4.48, 32.51], [1.82, 6.04, 32.51], [-0.39, 2.92, 32.51], [1.93, 3.63, 31.21], [0.11, 1.05, 30.54], [1.93, 3.61, 29.22], [-1.11, 1.91, 29.26], [-0.0, 3.47, 29.2], [1.44, 5.49, 29.17], [0.11, 1.06, 27.97], [1.95, 3.57, 27.15], [0.11, 1.06, 26.06], [0.72, 4.53, 26.02], [1.82, 6.07, 26.02], [-0.37, 2.97, 25.98], [0.02, 1.07, 24.17]], "relaxed_positions_A": [[-1.82, 7.36, 7.26], [-3.64, 6.36, 6.72], [-3.64, 5.17, 8.59], [-5.47, 3.87, 8.66], [-1.82, 7.73, 10.49], [-3.64, 6.44, 10.46], [-3.65, 5.16, 12.29], [-5.47, 3.87, 12.29], [-1.82, 7.73, 14.11], [-3.65, 6.44, 14.11], [-3.65, 5.16, 15.93], [-5.47, 3.87, 15.93], [-1.82, 7.73, 17.75], [-3.65, 6.44, 17.75], [-3.62, 5.19, 19.58], [-5.43, 3.89, 19.58], [-1.74, 7.82, 21.46], [-3.57, 6.55, 21.37], [-3.48, 5.32, 23.17], [-5.35, 4.05, 23.26], [-5.47, 7.36, 7.26], [0.0, 1.21, 6.72], [0.0, 0.01, 8.59], [1.82, 3.87, 8.66], [-5.47, 7.73, 10.49], [0.0, 1.28, 10.46], [-7.29, 5.16, 12.29], [1.82, 3.87, 12.29], [1.82, 2.58, 14.11], [0.0, 1.29, 14.11], [0.0, 0.0, 15.93], [1.82, 3.87, 15.93], [-5.47, 7.73, 17.75], [0.0, 1.29, 17.75], [-3.63, 10.3, 19.54], [1.83, 3.87, 19.6], [1.83, 2.57, 21.44], [0.0, 1.31, 21.28], [0.04, 0.07, 23.09], [1.89, 3.79, 23.41], [-1.82, 2.21, 7.26], [0.0, 6.36, 6.72], [0.0, 5.17, 8.59], [-1.82, 3.87, 8.66], [-1.82, 2.57, 10.49], [0.0, 6.44, 10.46], [0.0, 5.16, 12.29], [-1.82, 3.87, 12.29], [-1.82, 2.58, 14.11], [0.0, 6.44, 14.11], [0.0, 5.16, 15.93], [-1.82, 3.87, 15.93], [-1.82, 2.58, 17.75], [0.0, 6.44, 17.75], [-0.01, 5.14, 19.58], [-1.84, 3.86, 19.57], [-1.86, 2.52, 21.37], [-0.02, 6.37, 21.45], [-0.1, 4.93, 23.19], [-1.92, 3.7, 23.22], [-2.36, 2.72, 43.64], [-0.54, 5.28, 42.18], [-3.58, 3.56, 42.47], [-2.45, 5.16, 42.4], [-1.06, 7.12, 42.43], [-2.37, 2.7, 41.04], [-0.54, 5.29, 40.28], [-2.37, 2.71, 39.06], [-1.76, 6.15, 38.97], [-0.66, 7.7, 39.02], [-2.86, 4.59, 39.02], [-0.54, 5.29, 37.71], [-2.37, 2.71, 37.03], [-0.54, 5.29, 35.73], [-3.58, 3.57, 35.73], [-2.48, 5.13, 35.74], [-1.04, 7.16, 35.73], [-2.37, 2.71, 34.44], [-0.54, 5.28, 33.76], [-2.37, 2.71, 32.47], [-1.76, 6.14, 32.47], [-0.66, 7.7, 32.47], [-2.86, 4.58, 32.46], [-0.54, 5.29, 31.17], [-2.37, 2.71, 30.49], [-0.55, 5.29, 29.19], [-3.58, 3.57, 29.18], [-2.49, 5.13, 29.17], [-1.04, 7.16, 29.18], [-2.36, 2.7, 27.9], [-0.56, 5.29, 27.21], [-2.35, 2.73, 25.87], [-1.77, 6.11, 25.87], [-0.66, 7.67, 25.95], [-2.9, 4.56, 26.08], [-0.29, 5.59, 24.62], [-4.79, 4.43, 43.64], [-2.97, 7.0, 42.18], [-6.01, 5.28, 42.47], [-4.88, 6.88, 42.4], [-3.49, 8.84, 42.43], [-4.8, 4.42, 41.04], [-2.97, 7.01, 40.28], [-4.8, 4.43, 39.06], [-4.19, 7.86, 38.97], [-3.09, 9.42, 39.02], [-5.29, 6.31, 39.02], [-2.97, 7.0, 37.71], [-4.8, 4.43, 37.03], [-2.97, 7.0, 35.73], [-6.01, 5.29, 35.73], [-4.91, 6.85, 35.74], [-3.47, 8.88, 35.73], [-4.8, 4.43, 34.44], [-2.97, 7.0, 33.76], [-4.8, 4.43, 32.47], [-4.19, 7.86, 32.47], [-3.09, 9.42, 32.47], [-5.29, 6.3, 32.46], [-2.97, 7.0, 31.17], [-4.8, 4.43, 30.49], [-2.97, 7.01, 29.14], [-6.01, 5.28, 29.22], [-4.9, 6.84, 29.17], [-3.48, 8.88, 29.18], [-4.83, 4.41, 27.91], [-2.98, 7.03, 27.1], [-4.86, 4.36, 25.95], [-4.18, 7.79, 25.68], [-3.17, 9.4, 26.0], [-5.29, 6.26, 25.94], [-3.17, 6.41, 24.41], [0.07, 1.0, 43.64], [1.89, 3.56, 42.18], [-1.15, 1.85, 42.47], [-0.02, 3.44, 42.4], [1.37, 5.41, 42.43], [0.06, 0.98, 41.04], [1.89, 3.57, 40.28], [0.06, 0.99, 39.06], [0.67, 4.43, 38.97], [1.77, 5.98, 39.02], [-0.43, 2.87, 39.02], [1.89, 3.57, 37.71], [0.06, 0.99, 37.03], [1.89, 3.57, 35.73], [-1.15, 1.85, 35.73], [-0.05, 3.41, 35.74], [1.39, 5.44, 35.73], [0.06, 0.99, 34.44], [1.89, 3.57, 33.76], [0.06, 0.99, 32.47], [0.67, 4.43, 32.47], [1.77, 5.99, 32.47], [-0.43, 2.87, 32.46], [1.89, 3.57, 31.17], [0.06, 0.99, 30.49], [1.89, 3.55, 29.15], [-1.16, 1.85, 29.2], [-0.04, 3.41, 29.18], [1.4, 5.43, 29.15], [0.09, 1.01, 27.96], [1.92, 3.49, 27.1], [0.08, 1.02, 26.04], [0.7, 4.47, 25.97], [1.79, 6.02, 26.05], [-0.41, 2.93, 26.01], [-0.02, 1.1, 24.17]], "largest_force_eV_per_A": 0.04}, "notes_on_the_results": {"warnings": ["The joined cell has rearranged, moving an atom of F in MgF₂ by 3.2 Å, and another search could end elsewhere.", "The crystals have begun to react or mix, and the values include that. These atoms have lost at least half of their shortest bonds to their own crystal, and are bonded to the other: 1 F of MgF₂ (from Mg to Be)."]}, "run_times": ["structure search with the learned potential PET-MAD and D3 (168 atoms): 237 s on 16 vCPUs (Intel Xeon).", "r²SCAN+rVV10 potentials and edges of a bulk crystal in our DFT code, 2 runs (2 to 6 atoms): 3 to 5 s each on 16 vCPUs (AMD EPYC, Intel Xeon).", "HSE06 band edges of a bulk crystal in our DFT code, 2 runs (2 to 6 atoms): 5 to 9 s each on 16 vCPUs (AMD EPYC, Intel Xeon).", "r²SCAN+rVV10 relaxation of a slab in our DFT code, 3 runs (60 to 168 atoms): 78 to 815 s each on 16 vCPUs (AMD EPYC).", "r²SCAN+rVV10 single point of a slab in our DFT code, 3 runs (60 to 168 atoms): 48 to 238 s each on 16 vCPUs (AMD EPYC)."]}